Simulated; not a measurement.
{"formula": "Fr4TlF5", "space_group": "I4", "property": "orbital make-up of the electronic states", "method": {"name": "r²SCAN, with Löwdin's projections of the states", "program": "our DFT code", "known_error": "In our tests on 61 crystals, our DFT code and VASP agreed within 0.05 eV on a centre and 1 point on a share nine times in ten, but another choice of orbitals often changes a share by 10 to 60% of itself, and typically moves a centre by 0.1 eV, or by 0.3 for an early metal's d and 0.7 for a metal's p."}, "notes": ["Our DFT code projects the states on free atoms' orbitals, made orthogonal by Löwdin's method, and our own script averages over energy, so counts and shares are approximate.", "A shell's centre is the mean energy of the middle 80% of its filled states, over all its element's atoms, and its marks are the means around their 10% and 90% points. Its count includes its share of the bonds, so a formally empty shell has one too.", "What a shell has below the lowest energy that is counted, as in the 2s bands of N, O and F, is left out, so its count can be short.", "Energies are from the valence-band top, and states are counted down to −12 eV, or −17 for Tl 6s. A shell may have gaps between its marks, so its centre is a mean and needn't be a level. Weight in a distant band can pull a mark far out, and the centre too.", "The shares of the highest filled and the lowest empty state are means over any states that are degenerate with them. Those within 0.3 eV can differ, since a flatter band nearby can outweigh that state.", "These states are calculated without spin–orbit coupling, which would split Tl 6p.", "The remaining notes are on the crystal's structure and ground state.", "Nearly all the compounds of Fr from which the hull is built are copies of like elements' compounds, so a missing competing phase is likelier than usual.", "Without spin–orbit coupling, the gap in r²SCAN of a halide of Tl or Pb is typically about 10% too narrow.", "With spin–orbit coupling a gap in r²SCAN is usually too narrow, so it needn't be nearer the real one than the gap without."], "caution": "Some of these results are doubtful; see the notes after them.", "values": {"filled_shells": {"Tl 6s": {"electrons_per_atom": 1.8, "centre_eV": -2.47, "lower_mark_eV": -4.0, "upper_mark_eV": -0.1}, "Tl 6p": {"electrons_per_atom": 0.6, "centre_eV": -2.35, "lower_mark_eV": -5.7, "upper_mark_eV": -0.5}, "F 2p": {"electrons_per_atom": 5.8, "centre_eV": -1.51, "lower_mark_eV": -2.8, "upper_mark_eV": -1.0}}, "shares_within_0.3_eV_of_the_valence_band_top_percent": {"F 2p": 57, "Tl 6s": 34, "Tl 6p": 3, "the rest": 5}, "shares_within_0.3_eV_of_the_conduction_band_bottom_percent": {"Tl 6p": 47, "F 2p": 6, "Tl 6s": 2, "the rest": 46}, "shares_of_the_highest_filled_state_percent": {"F 2p": 57, "Tl 6s": 38, "Tl 6p": 3, "the rest": 2}, "shares_of_the_lowest_empty_state_percent": {"Tl 6p": 40, "F 2p": 5, "the rest": 54}}, "structure": {"cell": {"a": 9.475, "c": 6.174}, "sites": [["Fr", "8c", 0.0995, 0.2964, 0], ["Tl", "2a", 0, 0, 0.5155], ["F", "2a", 0, 0, 0.1322], ["F", "8c", 0.0925, 0.2843, 0.4976]], "relaxed_in": "r²SCAN", "starting_structure": "a guess, made by putting other elements into another crystal's structure, with its cell estimated from like compounds, by learned potentials and a fit to DFT's volumes"}, "ground_state": {"method": "r²SCAN", "program": "our DFT code", "energy_above_hull_meV_per_atom": 13, "magnetic_order": "none"}, "notes_on_the_results": {"notes": ["The rest of the states lies in shells that aren't named, such as most elements' outer s, or in no orbital, as between the atoms. At the conduction-band bottom it is so large that the named shells are a poor description. Most metals' empty p shells aren't projected on, so their neighbours' counts and shares take in part of that weight."]}, "run_times": {"this_property": ["Our DFT code, r²SCAN single point with density of states (10 atoms, 5×5×5 k-mesh, 11×11×11 k-mesh for the density of states): 90 s on 16 vCPUs (Intel Xeon)."]}}